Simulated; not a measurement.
{"material": "P-6m2 TaN(10-10) on F-43m ZnSe(110)", "family": "metals on semiconductors and insulators", "design": {"substrate": "ZnSe", "film": "TaN P-6m2", "fit": 1}, "method": "One abrupt interface between two stoichiometric slabs in vacuum, at 0 K, with the film strained to the substrate. Indices are on the axes of each space group's standard setting. Each crystal was relaxed beforehand in r²SCAN+rVV10 in VASP. The learned potential PET-MAD ranked its faces and endings, and with D3 chose the arrangement, and but for magnetic metals and some other magnets set the film's thinning and inner displacements and each slab's far face, which DFT holds as they are. r²SCAN+rVV10 in our DFT code (PAW, 480 eV, dipole correction) relaxed up to 6 Å on each side of the interface, and the same atoms of each slab alone, for up to three pairs of endings. The values are those of the pair with the highest work of separation less the cost of its two cuts, which is the potential's less what the bare slabs gain in DFT. Band edges are those of the unstrained bulk crystals in HSE06, plus any spin–orbit shift from r²SCAN in VASP, lined up by the atoms' potentials in each slab's middle, and followed to the interface along any field there.", "check_against_measurements": {"summary": "The barriers were compared with published measurements on 249 pairs, whatever face was measured and with a pair's two barriers related by its measured gap, and were 0.45 eV off for electrons and 0.53 for holes (root mean square), with the largest misses on wide gaps. Their differences between two substrates under one metal beat predicting none, though for electrons only narrowly without the gaps of over 5 eV, but those between two metals on one substrate didn't: they were 0.44 eV off against 0.38, though 70% of those measured at 0.2 eV or more had the right sign. The works were compared with those of 62 pairs, mostly from liquid drops on ceramics or glass and then raised by 28% (the median by which the solid metals' calculated surface energies exceed their liquids' measured surface tensions), and were 0.76 J/m² too high on average, most of all on nitrides, SiC and diamond, and their differences were worse than predicting none (1.04 against 0.54 J/m²). The dipole is unchecked. Where two metals' barriers were calculated to differ by 0.65 eV or more, the measured difference was typically a third of that, so a ranking of metals is the calculation's, and may not hold in real contacts. The 25 electron barriers that were calculated at 0.6 eV or less, with 1.5 eV or more for holes, were 0.5 eV too low on average. About a fifth of the library was added after this comparison: most of its magnets, ordered alloys and semimetals, every crystal of over 24 atoms, and those with Pr, Nd or a noble gas. Eleven electron barriers with those metals, seven of them Cr's, were then 0.77 eV off, or 0.43 without Cr on BN, which was 2.2 eV too low. Three more were stopped unfinished.", "properties": {"electron barrier": {"bar": "missed, with an error in a change of substrate of 0.63 eV, against a bar of 0.40 and 1.31 for predicting no change", "least_change_taken_as_resolved": "0.65 eV"}, "hole barrier": {"bar": "missed, with an error in a change of substrate of 0.80 eV, against a bar of 0.40 and 1.71 for predicting no change", "least_change_taken_as_resolved": "0.8 eV"}}, "failed": {"a barrier's change between two metals on one substrate": "an error of 0.44 eV, against a bar of 0.40 and 0.38 for predicting no change", "work of separation": "an error in a change of 1.04 J/m², against a bar of 0.45 and 0.54 for predicting no change"}}, "known_limit": "Against measurements of liquid metals on crystals with a gap, this method's works of separation did worse than predicting no change. They are those of ideal, clean faces, and can be many times the measured ones, above all on diamond, SiC and nitrides. Our DFT code often warns that a k-mesh, which is shifted off Γ, lacks the crystal's symmetry. For 107 bulk crystals with that warning, the HSE06 gaps were within 0.1 eV of VASP's. Its effect on the slabs is untested.", "warnings": ["Nothing tests how far the two crystals would react in time, or whether this interface could be grown. Other faces, endings or oxygen contents can give very different values."], "substrate": {"formula": "ZnSe", "space_group": "F-43m", "lattice_lengths_A": [5.645, 5.645, 5.645], "face": "(110)", "cells_in_the_ending": 1, "outer_planes_before_relaxing": "ZnSe, ZnSe at 2.0 Å", "on_the_relaxed_bare_face": "each element's outermost atom lies at a depth of 0.0 Å for Se and 0.6 Å for Zn", "hse06_gap_eV": 2.34, "r2scan_rvv10_gap_without_spin_orbit_coupling_eV": 1.87, "spin_orbit_coupling_included": true, "bare_ionisation_energy_eV": 6.18, "bare_electron_affinity_eV": 3.83}, "film": {"formula": "TaN", "space_group": "P-6m2", "lattice_lengths_A": [2.931, 2.931, 2.881], "face": "(10-10)", "cells_in_the_ending": 1, "outer_planes_before_relaxing": "N, Ta at 0.8 Å, N at 2.5 Å", "on_the_relaxed_bare_face": "each element's outermost atom lies at a depth of 0.0 Å for N and 0.6 Å for Ta", "note": "The lattice lengths are the unstrained crystal's, and the bare levels the strained film's.", "bare_work_function_eV": 5.41}, "fit": "8 cells of TaN(10-10) on 3 of ZnSe(110), with [0001] along [001], in 67.6 Å² and 140 atoms; the film is strained by +2.1% and −2.0% in the plane and −0.1% along its normal", "values": {"electron_barrier_eV": 1.83, "hole_barrier_eV": 0.52, "work_of_separation_J_per_m2": 0.34, "shortest_distance_across_A": 2.15, "interface_dipole_eV": -0.25}, "standard_errors": {}, "definitions": {"electron_barrier_eV": "The substrate's conduction edge less the Fermi level.", "hole_barrier_eV": "The Fermi level less the substrate's valence edge.", "work_of_separation_J_per_m2": "The energy to part the interface into two relaxed slabs, with the film still strained.", "shortest_distance_across_A": "The shortest distance between an atom of the substrate and one of the film.", "interface_dipole_eV": "How far joining raises the film's levels against the substrate's, from where a common vacuum level puts them."}, "search": ["the learned potential PET-MAD, with D3's dispersion, relaxed 32 placings, and has a work of separation of 0.39 J/m² for this one", "ZnSe ends, before relaxing and in one cell of its face, in ZnSe, ZnSe at 2.0 Å", "TaN ends, before relaxing and in one cell of its face, in N, Ta at 0.8 Å, N at 2.5 Å"], "other_endings": [], "bonding": "shortest distance across 2.15 Å (N–Zn, the film's atom first); contacts within 1.17 times their covalent radii and 0.7 Å of both atoms' shortest: N–Zn 3.0 per nm² at 2.15–2.16 Å, Ta–Se 4.4 per nm² at 2.87–3.16 Å", "structure": {"cell_A": [[0.0, 5.645, 0.0], [-11.974, 0.0, 0.0], [0.0, 0.0, 44.8]], "symbols": "Zn Se Zn Se Zn Se Zn Se Zn Se Zn Se Zn Se Zn Se Zn Se Zn Se Zn Se Zn Se Zn Se Zn Se Zn Se Zn Se Zn Se Zn Se Zn Se Zn Se Zn Se Zn Se Zn Se Zn Se Zn Se Zn Se Zn Se Zn Se Zn Se Zn Se Ta N Ta N Ta N Ta N Ta N Ta N Ta N Ta N Ta N Ta N Ta N Ta N Ta N Ta N Ta N Ta N Ta N Ta N Ta N Ta N Ta N Ta N Ta N Ta N Ta N Ta N Ta N Ta N Ta N Ta N Ta N Ta N Ta N Ta N Ta N Ta N Ta N Ta N Ta N Ta N", "substrate_atoms": 60, "positions_from_the_learned_potential_A": [[-5.99, 3.24, 7.45], [-3.99, 4.36, 6.81], [-7.98, 5.63, 8.88], [-5.99, 1.41, 8.98], [-5.99, 2.83, 10.98], [-7.98, 4.25, 10.94], [-7.98, 0.0, 12.95], [-5.99, 1.41, 12.95], [-5.99, 2.82, 14.95], [-7.98, 4.23, 14.95], [-7.98, 0.0, 16.94], [-5.99, 1.41, 16.94], [-5.99, 2.82, 18.94], [-7.98, 4.23, 18.94], [-7.98, 5.64, 20.96], [-5.99, 1.4, 20.91], [-5.99, 2.85, 22.85], [-7.95, 4.24, 22.97], [-7.87, 5.64, 24.97], [-6.0, 1.46, 24.81], [-2.0, 3.24, 7.45], [-0.0, 4.36, 6.81], [-3.99, 5.63, 8.88], [-2.0, 1.41, 8.98], [-1.99, 2.83, 10.98], [-3.99, 4.25, 10.94], [-3.99, 0.0, 12.95], [-2.0, 1.41, 12.95], [-2.0, 2.82, 14.95], [-3.99, 4.23, 14.95], [-3.99, 0.0, 16.94], [-2.0, 1.41, 16.94], [-2.0, 2.82, 18.94], [-3.99, 4.23, 18.94], [-3.99, 5.63, 20.96], [-1.99, 1.4, 20.9], [-2.06, 2.82, 22.88], [-4.02, 4.24, 22.98], [-4.12, 0.0, 24.97], [-2.11, 1.35, 24.74], [-9.98, 3.24, 7.45], [-7.99, 4.36, 6.81], [-11.97, 5.63, 8.88], [-9.98, 1.41, 8.98], [-9.98, 2.83, 10.98], [-11.97, 4.25, 10.94], [0.0, 0.0, 12.95], [-9.98, 1.41, 12.95], [-9.98, 2.82, 14.95], [0.0, 4.23, 14.95], [0.0, 0.0, 16.94], [-9.98, 1.41, 16.94], [-9.98, 2.82, 18.94], [0.0, 4.23, 18.94], [-0.0, 5.62, 20.95], [-9.98, 1.39, 20.9], [-9.9, 2.83, 22.87], [-11.97, 4.16, 22.93], [-11.96, 0.28, 24.57], [-9.84, 1.37, 24.75], [-6.03, 4.28, 37.99], [-7.52, 0.04, 37.16], [-7.52, 4.27, 35.47], [-9.02, 0.04, 34.63], [-6.03, 4.28, 32.94], [-7.52, 0.04, 32.1], [-7.51, 4.28, 30.39], [-9.01, 0.05, 29.56], [-9.05, 4.26, 27.85], [-7.58, 5.63, 27.06], [-3.03, 4.28, 37.99], [-4.53, 0.04, 37.16], [-4.53, 4.27, 35.47], [-6.03, 0.04, 34.63], [-3.03, 4.28, 32.94], [-4.53, 0.04, 32.1], [-4.54, 4.28, 30.39], [-6.03, 0.05, 29.5], [-6.02, 4.24, 27.79], [-4.47, 5.63, 27.07], [-0.04, 4.28, 37.99], [-1.54, 0.04, 37.16], [-1.54, 4.27, 35.47], [-3.04, 0.04, 34.63], [-0.04, 4.28, 32.94], [-1.53, 0.04, 32.1], [-1.54, 4.28, 30.43], [-3.04, 0.05, 29.57], [-3.01, 4.26, 27.85], [-1.5, 0.02, 27.26], [-9.02, 4.28, 37.99], [-10.52, 0.04, 37.16], [-10.52, 4.27, 35.47], [-0.04, 0.04, 34.63], [-9.02, 4.28, 32.94], [-10.52, 0.04, 32.1], [-10.51, 4.28, 30.43], [-0.04, 0.04, 29.62], [-0.04, 4.27, 27.88], [-10.56, 0.02, 27.25], [-6.03, 1.45, 37.99], [-7.52, 2.86, 37.16], [-7.52, 1.45, 35.47], [-9.02, 2.86, 34.63], [-6.03, 1.45, 32.94], [-7.52, 2.86, 32.1], [-7.51, 1.45, 30.37], [-9.01, 2.86, 29.58], [-9.07, 1.47, 27.74], [-7.56, 2.88, 27.2], [-3.03, 1.45, 37.99], [-4.53, 2.86, 37.16], [-4.53, 1.45, 35.47], [-6.03, 2.86, 34.63], [-3.03, 1.45, 32.94], [-4.53, 2.86, 32.1], [-4.54, 1.45, 30.38], [-6.03, 2.86, 29.54], [-6.02, 1.47, 27.67], [-4.49, 2.88, 27.2], [-0.04, 1.45, 37.99], [-1.54, 2.86, 37.16], [-1.54, 1.45, 35.47], [-3.04, 2.86, 34.63], [-0.04, 1.45, 32.94], [-1.53, 2.86, 32.1], [-1.55, 1.45, 30.42], [-3.04, 2.86, 29.59], [-2.99, 1.47, 27.75], [-1.5, 2.89, 27.29], [-9.02, 1.45, 37.99], [-10.52, 2.86, 37.16], [-10.52, 1.45, 35.47], [-0.04, 2.86, 34.63], [-9.02, 1.45, 32.94], [-10.52, 2.86, 32.1], [-10.5, 1.45, 30.41], [-0.04, 2.86, 29.63], [-0.04, 1.46, 27.88], [-10.56, 2.89, 27.29]], "relaxed_positions_A": [[-5.99, 3.24, 7.45], [-3.99, 4.36, 6.81], [-7.98, 5.63, 8.88], [-5.99, 1.41, 8.98], [-5.99, 2.83, 10.98], [-7.98, 4.25, 10.94], [-7.98, 0.0, 12.95], [-5.99, 1.41, 12.95], [-5.99, 2.82, 14.95], [-7.98, 4.23, 14.95], [-7.98, 0.0, 16.94], [-5.99, 1.41, 16.94], [-5.99, 2.82, 18.94], [-7.98, 4.23, 18.94], [-7.99, 5.65, 20.94], [-5.99, 1.4, 20.91], [-5.99, 2.87, 22.83], [-7.95, 4.27, 22.96], [-7.86, 5.68, 24.96], [-6.0, 1.52, 24.83], [-2.0, 3.24, 7.45], [-0.0, 4.36, 6.81], [-3.99, 5.63, 8.88], [-2.0, 1.41, 8.98], [-1.99, 2.83, 10.98], [-3.99, 4.25, 10.94], [-3.99, 0.0, 12.95], [-2.0, 1.41, 12.95], [-2.0, 2.82, 14.95], [-3.99, 4.23, 14.95], [-3.99, 0.0, 16.94], [-2.0, 1.41, 16.94], [-2.0, 2.82, 18.94], [-3.99, 4.23, 18.94], [-3.99, 5.65, 20.95], [-1.99, 1.41, 20.91], [-2.08, 2.85, 22.87], [-4.03, 4.27, 22.97], [-4.13, 0.05, 24.96], [-2.12, 1.39, 24.77], [-9.98, 3.24, 7.45], [-7.99, 4.36, 6.81], [-11.97, 5.63, 8.88], [-9.98, 1.41, 8.98], [-9.98, 2.83, 10.98], [-11.97, 4.25, 10.94], [0.0, 0.0, 12.95], [-9.98, 1.41, 12.95], [-9.98, 2.82, 14.95], [0.0, 4.23, 14.95], [0.0, 0.0, 16.94], [-9.98, 1.41, 16.94], [-9.98, 2.82, 18.94], [0.0, 4.23, 18.94], [-0.0, 5.63, 20.94], [-9.98, 1.41, 20.91], [-9.9, 2.85, 22.87], [-11.97, 4.17, 22.92], [-11.97, 0.33, 24.52], [-9.86, 1.4, 24.77], [-6.03, 4.25, 38.01], [-7.52, 0.01, 37.19], [-7.52, 4.24, 35.5], [-9.02, 0.01, 34.65], [-6.03, 4.25, 32.97], [-7.52, 0.01, 32.13], [-7.51, 4.25, 30.42], [-9.0, 0.02, 29.57], [-9.03, 4.24, 27.88], [-7.57, 5.61, 27.09], [-3.03, 4.25, 38.01], [-4.53, 0.01, 37.19], [-4.53, 4.24, 35.5], [-6.03, 0.01, 34.65], [-3.03, 4.25, 32.97], [-4.53, 0.01, 32.13], [-4.54, 4.25, 30.42], [-6.02, 0.02, 29.52], [-6.02, 4.23, 27.82], [-4.47, 5.61, 27.09], [-0.04, 4.25, 38.01], [-1.53, 0.01, 37.19], [-1.54, 4.24, 35.5], [-3.03, 0.01, 34.65], [-0.04, 4.25, 32.97], [-1.53, 0.01, 32.13], [-1.54, 4.25, 30.45], [-3.04, 0.02, 29.58], [-3.01, 4.24, 27.88], [-1.5, -0.01, 27.31], [-9.02, 4.25, 38.01], [-10.52, 0.01, 37.19], [-10.52, 4.24, 35.5], [-0.04, 0.01, 34.65], [-9.02, 4.25, 32.97], [-10.51, 0.01, 32.13], [-10.5, 4.25, 30.45], [-0.04, 0.01, 29.64], [-0.04, 4.25, 27.92], [-10.56, -0.01, 27.3], [-6.03, 1.42, 38.01], [-7.52, 2.83, 37.19], [-7.52, 1.42, 35.5], [-9.02, 2.83, 34.65], [-6.03, 1.42, 32.97], [-7.52, 2.83, 32.13], [-7.51, 1.42, 30.4], [-9.01, 2.83, 29.6], [-9.04, 1.43, 27.78], [-7.55, 2.86, 27.26], [-3.03, 1.42, 38.01], [-4.53, 2.83, 37.19], [-4.53, 1.42, 35.5], [-6.03, 2.83, 34.65], [-3.03, 1.42, 32.97], [-4.53, 2.83, 32.13], [-4.54, 1.42, 30.4], [-6.02, 2.83, 29.56], [-6.02, 1.45, 27.7], [-4.5, 2.86, 27.26], [-0.04, 1.42, 38.01], [-1.53, 2.83, 37.19], [-1.54, 1.42, 35.5], [-3.03, 2.83, 34.65], [-0.04, 1.42, 32.97], [-1.53, 2.83, 32.13], [-1.54, 1.42, 30.44], [-3.04, 2.83, 29.6], [-3.01, 1.43, 27.8], [-1.51, 2.85, 27.35], [-9.02, 1.42, 38.01], [-10.52, 2.83, 37.19], [-10.52, 1.42, 35.5], [-0.04, 2.83, 34.65], [-9.02, 1.42, 32.97], [-10.51, 2.83, 32.13], [-10.5, 1.42, 30.44], [-0.04, 2.83, 29.65], [-0.04, 1.42, 27.9], [-10.55, 2.85, 27.35]], "largest_force_eV_per_A": 0.045}, "run_times": ["structure search with the learned potential PET-MAD and D3 (140 atoms): 159 s on 16 vCPUs (AMD EPYC).", "r²SCAN+rVV10 potentials and edges of a bulk crystal in our DFT code (2 atoms): 5 s on 16 vCPUs (Intel Xeon).", "HSE06 band edges of a bulk crystal in our DFT code (2 atoms): 6 s on 16 vCPUs (AMD EPYC).", "r²SCAN+rVV10 relaxation of a slab in our DFT code, 3 runs (60 to 140 atoms): 50 to 444 s each on 16 vCPUs (AMD EPYC).", "r²SCAN+rVV10 single point of a slab in our DFT code (140 atoms): 269 s on 60 vCPUs (AMD EPYC).", "r²SCAN+rVV10 single point of a slab in our DFT code, 2 runs (60 to 80 atoms): 66 to 87 s each on 16 vCPUs (AMD EPYC)."]}